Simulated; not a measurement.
{"formula": "ScHfPt", "space_group": "Pnma", "property": "orbital make-up of the electronic states", "method": {"name": "r²SCAN, with Löwdin's projections of the states", "program": "our DFT code", "known_error": "In our tests on 61 crystals, our DFT code and VASP agreed within 0.05 eV on a centre and 1 point on a share nine times in ten, but another choice of orbitals often changes a share by 10 to 60% of itself, and typically moves a centre by 0.1 eV, or by 0.3 for an early metal's d and 0.7 for a metal's p."}, "notes": ["Our DFT code projects the states on free atoms' orbitals, made orthogonal by Löwdin's method, and our own script averages over energy, so counts and shares are approximate.", "A shell's centre is the mean energy of the middle 80% of its filled states, over all its element's atoms, and its marks are the means around their 10% and 90% points. Its count includes its share of the bonds, so a formally empty shell has one too.", "Energies are from the Fermi level, and states are counted down to −12 eV, or −17 for Sc 3d and Hf 5d. A shell may have gaps between its marks, so its centre is a mean and needn't be a level. Weight in a distant band can pull a mark far out, and the centre too.", "Densities of states are of both spins, and are converged to about 5%, except beside narrow peaks and in dips. Those at the Fermi level are averaged over about 0.1 eV, so beside a steep edge they take in its tail.", "The rest of the states lies in shells that aren't named, such as most elements' outer s, or in no orbital, as between the atoms. Most metals' empty p shells aren't projected on, so their neighbours' counts and shares take in part of that weight.", "The d shell of Sc is wide enough to take in part of the neighbours' states, so its weight in the filled states and at the Fermi level can be too high.", "These states are calculated without spin–orbit coupling, which would split Hf 5d and Pt 5d."], "values": {"filled_shells": {"Sc 3d": {"electrons_per_atom": 1.7, "centre_eV": -1.89, "lower_mark_eV": -4.7, "upper_mark_eV": -0.3}, "Hf 5d": {"electrons_per_atom": 3.1, "centre_eV": -2.42, "lower_mark_eV": -4.8, "upper_mark_eV": -0.4}, "Pt 5d": {"electrons_per_atom": 8.8, "centre_eV": -4.23, "lower_mark_eV": -4.8, "upper_mark_eV": -3.5}}, "states_at_the_fermi_level_per_eV_per_atom": 0.55, "mean_states_per_eV_per_atom_in_ranges_from_the_fermi_level": {"−1.5 to 0 eV": 0.72, "−0.3 to 0 eV": 0.62, "0 to 0.3 eV": 0.63, "0 to 1.5 eV": 1.06}, "shares_at_the_fermi_level_percent": {"Sc 3d": 44, "Hf 5d": 31, "Pt 5d": 6, "the rest": 19}, "states_at_the_fermi_level_per_eV_per_atom_of_its_element": {"Sc 3d": 0.73, "Hf 5d": 0.52, "Pt 5d": 0.1}}, "structure": {"cell": {"a": 6.654, "b": 4.595, "c": 8.03}, "sites": [["Sc", "4c", 0.0143, 0.25, 0.1797], ["Hf", "4c", 0.1512, 0.25, 0.5812], ["Pt", "4c", 0.2566, 0.25, 0.9094]], "relaxed_in": "r²SCAN", "starting_structure": "a guess, made by putting other elements into another crystal's structure, and relaxing or resizing it with learned potentials"}, "ground_state": {"method": "r²SCAN", "program": "our DFT code", "energy_above_hull_meV_per_atom": 0, "magnetic_order": "none"}, "notes_on_the_results": {"notes": ["Within 1.5 eV of the Fermi level the density of states, per eV and atom and averaged over about 0.1 eV, is highest (2.13) at +1.20 eV. Within 1.5 eV of the Fermi level it is lowest (0.24) at +0.55 eV."]}, "run_times": {"this_property": ["Our DFT code, r²SCAN single point with density of states (12 atoms, 240 k-points, 1,120-point k-mesh for the density of states): 56 s on 16 vCPUs (AMD EPYC)."]}}